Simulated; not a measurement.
{"material": "Pm-3n Nb₃Au(111) on P6₃/mmc MoTe₂(0001)", "family": "metals on semiconductors and insulators", "design": {"substrate": "MoTe2", "film": "Nb3Au", "fit": 1}, "method": "One abrupt interface between two stoichiometric slabs in vacuum, at 0 K, with the film strained to the substrate. Indices are on the axes of each space group's standard setting. Each crystal was relaxed beforehand in r²SCAN+rVV10 in VASP. The learned potential PET-MAD ranked its faces and endings, and with D3 chose the arrangement, and but for magnetic metals and some other magnets set the film's thinning and inner displacements and each slab's far face, which DFT holds as they are. r²SCAN+rVV10 in our DFT code (PAW, 480 eV, dipole correction) relaxed up to 6 Å on each side of the interface, and the same atoms of each slab alone, for up to three pairs of endings. The values are those of the pair with the highest work of separation less the cost of its two cuts, which is the potential's less what the bare slabs gain in DFT. Band edges are those of the unstrained bulk crystals in HSE06, plus any spin–orbit shift from r²SCAN in VASP, lined up by the atoms' potentials in each slab's middle, and followed to the interface along any field there.", "check_against_measurements": {"summary": "The barriers were compared with published measurements on 249 pairs, whatever face was measured and with a pair's two barriers related by its measured gap, and were 0.45 eV off for electrons and 0.53 for holes (root mean square), with the largest misses on wide gaps. Their differences between two substrates under one metal beat predicting none, though for electrons only narrowly without the gaps of over 5 eV, but those between two metals on one substrate didn't: they were 0.44 eV off against 0.38, though 70% of those measured at 0.2 eV or more had the right sign. The works were compared with those of 62 pairs, mostly from liquid drops on ceramics or glass and then raised by 28% (the median by which the solid metals' calculated surface energies exceed their liquids' measured surface tensions), and were 0.76 J/m² too high on average, most of all on nitrides, SiC and diamond, and their differences were worse than predicting none (1.04 against 0.54 J/m²). The dipole is unchecked. Where two metals' barriers were calculated to differ by 0.65 eV or more, the measured difference was typically a third of that, so a ranking of metals is the calculation's, and may not hold in real contacts. The 25 electron barriers that were calculated at 0.6 eV or less, with 1.5 eV or more for holes, were 0.5 eV too low on average. About a fifth of the library was added after this comparison: most of its magnets, ordered alloys and semimetals, every crystal of over 24 atoms, and those with Pr, Nd or a noble gas. Eleven electron barriers with those metals, seven of them Cr's, were then 0.77 eV off, or 0.43 without Cr on BN, which was 2.2 eV too low. Three more were stopped unfinished.", "properties": {"electron barrier": {"bar": "missed, with an error in a change of substrate of 0.63 eV, against a bar of 0.40 and 1.31 for predicting no change", "least_change_taken_as_resolved": "0.65 eV"}, "hole barrier": {"bar": "missed, with an error in a change of substrate of 0.80 eV, against a bar of 0.40 and 1.71 for predicting no change", "least_change_taken_as_resolved": "0.8 eV"}}, "failed": {"a barrier's change between two metals on one substrate": "an error of 0.44 eV, against a bar of 0.40 and 0.38 for predicting no change", "work of separation": "an error in a change of 1.04 J/m², against a bar of 0.45 and 0.54 for predicting no change"}}, "known_limit": "Against measurements of liquid metals on crystals with a gap, this method's works of separation did worse than predicting no change. They are those of ideal, clean faces, and can be many times the measured ones, above all on diamond, SiC and nitrides.", "warnings": ["Nothing tests how far the two crystals would react in time, or whether this interface could be grown. Other faces, endings or oxygen contents can give very different values."], "substrate": {"formula": "MoTe2", "space_group": "P6_3/mmc", "lattice_lengths_A": [3.546, 3.546, 14.239], "face": "(0001)", "cells_in_the_ending": 1, "outer_planes_before_relaxing": "Te, Mo at 1.8 Å", "on_the_relaxed_bare_face": "each element's outermost atom lies at a depth of 0.0 Å for Te and 1.8 Å for Mo", "hse06_gap_eV": 1.21, "r2scan_rvv10_gap_without_spin_orbit_coupling_eV": 0.9, "spin_orbit_coupling_included": true, "bare_ionisation_energy_eV": 5.14, "bare_electron_affinity_eV": 3.93}, "film": {"formula": "Nb3Au", "space_group": "Pm-3n", "lattice_lengths_A": [5.203, 5.203, 5.203], "face": "(111)", "cells_in_the_ending": 1, "outer_planes_before_relaxing": "Nb₃, Au at 0.8 Å, Nb₃ at 1.5 Å, Au at 2.3 Å", "on_the_relaxed_bare_face": "each element's outermost atom lies at a depth of 0.0 Å for Nb and 0.5 Å for Au", "note": "The lattice lengths are the unstrained crystal's, and the bare levels the strained film's.", "bare_work_function_eV": 3.87}, "fit": "1 cell of Nb₃Au(111) on 4 of MoTe₂(0001), with [1-10] along [11-20], in 43.6 Å² and 80 atoms; the film is strained by −3.6% and −3.6% in the plane and +5.0% along its normal", "values": {"electron_barrier_eV": 0.41, "hole_barrier_eV": 0.79, "work_of_separation_J_per_m2": 1.36, "shortest_distance_across_A": 2.76, "interface_dipole_eV": -0.47}, "standard_errors": {}, "definitions": {"electron_barrier_eV": "The substrate's conduction edge less the Fermi level.", "hole_barrier_eV": "The Fermi level less the substrate's valence edge.", "work_of_separation_J_per_m2": "The energy to part the interface into two relaxed slabs, with the film still strained.", "shortest_distance_across_A": "The shortest distance between an atom of the substrate and one of the film.", "interface_dipole_eV": "How far joining raises the film's levels against the substrate's, from where a common vacuum level puts them."}, "search": ["the learned potential PET-MAD, with D3's dispersion, relaxed 32 placings of 2 pairs of endings, and has a work of separation of 1.71 J/m² for this one", "MoTe₂ ends, before relaxing and in one cell of its face, in Te, Mo at 1.8 Å", "Nb₃Au ends, before relaxing and in one cell of its face, in Nb₃, Au at 0.8 Å, Nb₃ at 1.5 Å, Au at 2.3 Å"], "other_endings": ["in the same DFT with Nb₃Au ending in Au, Nb₃ at 0.8 Å, Au at 1.5 Å, Nb₃ at 2.3 Å, which ranks 0.07 J/m² behind: electron barrier 0.32 eV, hole barrier 0.89 eV, dipole −0.06 eV and work of separation 1.29 J/m², with a bare work function of 4.19 eV for Nb₃Au and Au–Te nearest across (its joined cell's furthest atom, of Au, moved 0.33 Å)"], "bonding": "shortest distance across 2.76 Å (Nb–Te, the film's atom first); contacts within 1.17 times their covalent radii and 0.7 Å of both atoms' shortest: Nb–Te 27.6 per nm² at 2.76–3.26 Å", "structure": {"cell_A": [[7.092, 0.0, 0.0], [-3.546, 6.142, 0.0], [0.0, 0.0, 51.2]], "symbols": "Te Mo Te Te Mo Te Te Mo Te Te Mo Te Te Mo Te Te Mo Te Te Mo Te Te Mo Te Te Mo Te Te Mo Te Te Mo Te Te Mo Te Te Mo Te Te Mo Te Te Mo Te Te Mo Te Au Nb Nb Nb Au Nb Nb Nb Au Nb Nb Nb Au Nb Nb Nb Au Nb Nb Nb Au Nb Nb Nb Au Nb Nb Nb Au Nb Nb Nb", "substrate_atoms": 48, "positions_from_the_learned_potential_A": [[1.77, 1.02, 6.54], [-0.01, 2.05, 8.33], [1.77, 1.02, 10.12], [0.0, 2.05, 13.6], [1.77, 1.02, 15.39], [0.0, 2.05, 17.19], [1.77, 1.02, 20.72], [0.0, 2.05, 22.51], [1.77, 1.02, 24.31], [0.08, 2.11, 27.73], [1.79, 1.01, 29.59], [0.22, 2.22, 31.55], [-0.0, 4.09, 6.54], [-1.78, 5.12, 8.33], [-0.01, 4.09, 10.12], [-1.77, 5.12, 13.6], [0.0, 4.09, 15.39], [-1.77, 5.12, 17.19], [0.0, 4.09, 20.72], [-1.77, 5.12, 22.51], [0.0, 4.09, 24.31], [-1.86, 5.14, 27.72], [-0.32, 4.04, 29.58], [-2.02, 5.2, 31.55], [5.31, 1.02, 6.54], [3.54, 2.05, 8.33], [5.31, 1.02, 10.12], [3.55, 2.05, 13.6], [5.32, 1.02, 15.39], [3.55, 2.05, 17.19], [5.32, 1.02, 20.72], [3.55, 2.05, 22.51], [5.32, 1.02, 24.31], [3.59, 1.95, 27.72], [5.45, 1.33, 29.58], [3.61, 1.77, 31.55], [3.54, 4.09, 6.54], [1.77, 5.12, 8.33], [3.54, 4.09, 10.12], [1.77, 5.12, 13.6], [3.55, 4.09, 15.39], [1.77, 5.12, 17.19], [3.55, 4.09, 20.72], [1.77, 5.12, 22.51], [3.55, 4.09, 24.31], [1.78, 5.11, 27.9], [3.76, 3.83, 29.57], [1.78, 5.11, 30.9], [1.77, 5.12, 44.66], [0.84, 2.43, 43.98], [-2.52, 5.64, 43.98], [3.46, 1.13, 43.98], [5.32, 3.06, 43.34], [2.59, 3.51, 42.49], [6.3, 0.48, 42.49], [-0.02, 5.21, 42.49], [1.78, 1.02, 41.63], [4.44, 4.54, 40.98], [4.49, 1.56, 40.98], [-0.05, 3.1, 40.99], [1.78, 5.11, 40.16], [-0.9, 5.66, 39.36], [2.65, 2.52, 39.36], [0.04, 1.02, 39.36], [-1.77, 3.07, 38.6], [4.46, 0.48, 37.81], [0.9, 3.61, 37.81], [3.52, 5.11, 37.82], [1.78, 1.02, 37.01], [-0.86, 1.55, 36.25], [-0.91, 4.61, 36.26], [3.55, 3.04, 36.26], [1.78, 5.11, 35.52], [0.98, 2.5, 34.6], [-2.65, 5.73, 34.61], [3.47, 0.97, 34.61], [-1.77, 3.07, 34.14], [2.92, 3.86, 33.2], [5.84, 0.58, 33.2], [0.13, 4.76, 33.2]], "relaxed_positions_A": [[1.77, 1.02, 6.54], [-0.01, 2.05, 8.33], [1.77, 1.02, 10.12], [0.0, 2.05, 13.6], [1.77, 1.02, 15.39], [0.0, 2.05, 17.19], [1.77, 1.02, 20.72], [0.0, 2.05, 22.51], [1.77, 1.02, 24.31], [0.07, 2.08, 27.72], [1.8, 0.99, 29.57], [0.21, 2.2, 31.54], [-0.0, 4.09, 6.54], [-1.78, 5.12, 8.33], [-0.01, 4.09, 10.12], [-1.77, 5.12, 13.6], [0.0, 4.09, 15.39], [-1.77, 5.12, 17.19], [0.0, 4.09, 20.72], [-1.77, 5.12, 22.51], [0.0, 4.09, 24.31], [-1.84, 5.14, 27.68], [-0.31, 4.02, 29.55], [-2.02, 5.2, 31.57], [5.31, 1.02, 6.54], [3.54, 2.05, 8.33], [5.31, 1.02, 10.12], [3.55, 2.05, 13.6], [5.32, 1.02, 15.39], [3.55, 2.05, 17.19], [5.32, 1.02, 20.72], [3.55, 2.05, 22.51], [5.32, 1.02, 24.31], [3.55, 1.97, 27.69], [5.38, 1.32, 29.55], [3.59, 1.77, 31.58], [3.54, 4.09, 6.54], [1.77, 5.12, 8.33], [3.54, 4.09, 10.12], [1.77, 5.12, 13.6], [3.55, 4.09, 15.39], [1.77, 5.12, 17.19], [3.55, 4.09, 20.72], [1.77, 5.12, 22.51], [3.55, 4.09, 24.31], [1.77, 5.12, 27.86], [3.79, 3.88, 29.55], [1.78, 5.11, 30.88], [1.77, 5.12, 44.75], [0.84, 2.44, 44.07], [-2.52, 5.65, 44.07], [3.46, 1.13, 44.07], [5.32, 3.07, 43.43], [2.6, 3.52, 42.58], [6.31, 0.48, 42.58], [-0.02, 5.21, 42.58], [1.78, 1.02, 41.72], [4.44, 4.54, 41.07], [4.49, 1.57, 41.08], [-0.05, 3.1, 41.08], [1.78, 5.11, 40.25], [-0.9, 5.66, 39.45], [2.65, 2.52, 39.45], [0.04, 1.03, 39.45], [-1.76, 3.07, 38.69], [4.45, 0.49, 37.89], [0.9, 3.6, 37.9], [3.53, 5.12, 37.9], [1.78, 1.02, 37.09], [-0.86, 1.56, 36.36], [-0.9, 4.61, 36.36], [3.56, 3.05, 36.36], [1.78, 5.12, 35.59], [0.97, 2.5, 34.7], [-2.64, 5.72, 34.7], [3.46, 0.99, 34.69], [-1.76, 3.07, 34.18], [2.85, 3.86, 33.22], [5.89, 0.53, 33.22], [0.16, 4.82, 33.22]], "largest_force_eV_per_A": 0.077}, "run_times": ["structure search with the learned potential PET-MAD and D3 (80 atoms): 161 s on 16 vCPUs (AMD EPYC).", "r²SCAN+rVV10 potentials and edges of a bulk crystal in our DFT code (6 atoms): 4 s on 16 vCPUs (AMD EPYC).", "HSE06 band edges of a bulk crystal in our DFT code (6 atoms): 31 s on 16 vCPUs (Intel Xeon).", "r²SCAN+rVV10 relaxation of a slab in our DFT code, 5 runs (32 to 80 atoms): 57 to 576 s each on 16 vCPUs (AMD EPYC).", "r²SCAN+rVV10 single point of a slab in our DFT code, 5 runs (32 to 80 atoms): 52 to 332 s each on 16 vCPUs (AMD EPYC, Intel Xeon)."]}